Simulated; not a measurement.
{"what": "One H atom of 25 eV hits Si(100)-(2×1), with one Br on each dimer atom, along the normal, as an ion from a plasma would", "aimed_at": "a point 0.1 Å from the highest Si atom", "series": "Other records change one of the energy, the projectile, the angle, the aim and the surface.", "method": "Born–Oppenheimer dynamics on r²SCAN forces from plane-wave PAW DFT in VASP, at a cutoff of 400 eV, with the PAW files Si_GW, H_GW and Br_GW, the Γ point, Gaussian smearing of 0.08 eV and no dipole correction. Our script moved the atoms by velocity Verlet, with a varying time step. The slab was relaxed in r²SCAN, to forces of 0.04 eV/Å, and starts at rest, with no thermal or zero-point motion. The H arrives as a neutral atom with 25 eV far from the surface, and stands for an ion that has been neutralised on its way in. It starts spin-polarised, and the total spin is free to change. The atoms at the slab's back are on weak springs, with friction and a mass of at least 16 daltons, so that they take up the shock as a deep solid would. Atoms over 6.1 Å to the side of the first contact have a weaker friction, which takes up what would have spread sideways, unless the projectile has touched them or they're off their sites. Spin-polarised states are tried as atoms come loose. They're also tried every 70 steps while a bond is broken. If a trial's state is lower, and the atom or group that gains the moment is loose, that gets the difference back as motion, having been pulled back by too high a state. Otherwise the difference is lost. Whatever comes clear of the slab is taken out of the cell, and its energy is corrected for the rest of its way by calculating it and the slab apart. The run ends 60 fs after the last atom had 1 eV or was on its way out, or at a limit of time or steps. It goes on for up to 510 fs after the hardest collision while a halogen, or a projectile heavier than He, is driven in and most of the energy is potential, since it may then rebound. If a bond has changed, an atom other than H is over 2 Å from its place, or the slab has gained or lost an atom, it's then relaxed with its back held, which is a sudden quench.", "surface": "The slab was cut from the bulk crystal, with 7 atomic layers and an H-capped back. The lowest 2 layers and their H are held. For this impact it was repeated sideways, to 2 times the area and thickened by 2.7 Å of its crystal. The cell is Si₁₄₄Br₁₆H₃₂, over 236 Å², and 13.7 Å thick. Here only 64 atoms count as its back, and the rest are free.", "known_errors": "This is one trajectory, and no yield or mean. The first collision changes smoothly with the aim and the energy, but what leaves and what damage stays can change wholly with a shift of a few tenths of an Å, as a real surface's vibrations would bring. The surface is undamaged, where one under a plasma is soon disordered. The electrons stay in their ground state, so an ion's neutralisation energy and any heating of the electrons are left out. Along the part of its path that lies no more than 1 Å outside the slab, Lindhard and Scharff's formula puts the projectile's loss to them at 3.2 eV (13% of its energy), which is only a rough guide for so slow an atom. The usual cells' sizes and frictions were tested with the learned potential NEP89 and a ZBL repulsion, on 780 impacts of Ar at 25 to 75 eV on 13 surfaces, against cells of about 800 to 1,500 atoms, which for the amorphous ones were wider but no deeper. The projectile's fate was the same in 97%, and the energy that it kept differed by a mean 0.4% of the impact's. Where either cell lost an atom off its top, both lost as many in about 70%. The counts of broken bonds differed by 28% of their mean. This sort of impact hasn't been checked against measurements.", "depths": "Depths count down from the host's top, which is the highest atom of its own elements in the slab at rest, outside any loose molecule, and are negative above that. Bonds are judged by distance.", "first_atoms_near_the_line_of_flight_in_r²SCAN": [{"atom": "Br", "depth_Å": -2.1, "off_the_line_by_Å": 0.77, "bonded_to": "1 Si", "its_shortest_bond_Å": 2.22, "Bader_charge_e": -0.65}, {"atom": "Si", "depth_Å": 0.01, "off_the_line_by_Å": 0.1, "bonded_to": "3 Si and 1 Br", "its_shortest_bond_Å": 2.22, "Bader_charge_e": 0.57}, {"atom": "Si", "depth_Å": 1.21, "off_the_line_by_Å": 1.95, "bonded_to": "4 Si", "its_shortest_bond_Å": 2.35}, {"atom": "Si", "depth_Å": 4.02, "off_the_line_by_Å": 1.17, "bonded_to": "4 Si", "its_shortest_bond_Å": 2.33}], "the_hardest_collision": {"about": "The step with the greatest force on the projectile, before anything had left. Its potential energy counts from the slab at rest and the projectile far away, and is a single point in each method on r²SCAN's structures. ", "fs": 8.7, "depth_Å": -0.51, "nearest_atom": "Si", "distance_Å": 0.76, "r²SCAN_force_eV_per_Å": 75.9, "the_projectile's_kinetic_energy_eV": 7.43, "potential_energy_eV": {"r²SCAN": 16.85, "r²SCAN+rVV10": 16.83, "PBEsol": 16.65, "RPBE": 17.0}, "the_methods'_spread": "0.35 eV, which is 1% of the impact's energy"}, "starting_structure": {"about": "36 atoms at and beneath the first contact, relaxed in r²SCAN. All places are in Cartesian Å, with x and y from the aim, and z from the host's top. The line of flight crosses x = y = 0 at z = -0.01.", "cell": [[10.872, 10.872, 0.0], [-10.872, 10.872, 0.0], [0.0, 0.0, 27.7]], "r²SCAN_gap_on_these_k-points_eV": 1.2, "atoms": ["Br -0.61 0.48 2.10", "Br 2.13 -2.26 2.10", "Br 2.12 3.19 2.10", "Br -3.32 -2.24 2.10", "Br -3.31 3.18 2.10", "Br 4.85 0.46 2.10", "Br -0.59 -4.98 2.10", "Si -0.09 -0.03 -0.01", "Si 1.61 -1.74 0.00", "Si 2.62 2.68 -0.01", "Si -2.81 -2.75 -0.01", "Si 4.33 0.98 0.00", "Si -1.10 -4.46 0.00", "Si -3.82 3.69 0.00", "Si 3.41 -0.82 -1.20", "Si 0.69 -3.54 -1.20", "Si -2.02 4.61 -1.20", "Si -4.74 1.90 -1.20", "Si 0.83 1.76 -1.21", "Si -1.89 -0.96 -1.21", "Si 3.55 4.48 -1.21", "Si -4.61 -3.67 -1.21", "Si -0.60 3.19 -2.45", "Si -3.32 0.47 -2.45", "Si 4.84 -2.25 -2.45", "Si 2.12 -4.96 -2.45", "Si 2.12 0.47 -2.69", "Si -0.59 -2.25 -2.69", "Si -1.96 1.83 -3.84", "Si 0.76 4.55 -3.84", "Si -4.67 -0.89 -3.84", "Si 3.48 1.83 -4.02", "Si -1.95 -3.61 -4.02", "Si 0.76 -0.89 -4.02", "Si -0.62 0.49 -5.29", "Si 2.15 -2.28 -5.29"]}, "run_times": ["r²SCAN relaxation in VASP (192 atoms): 1,240 s on 32 vCPUs (AMD EPYC).", "single points of a free atom or molecule in VASP, in several spin states (r²SCAN) (1 atoms): 30 s on 16 vCPUs (AMD EPYC).", "a leg of a r²SCAN trajectory in VASP, 7 runs (193 atoms): 3,916 to 7,544 s each on 32 vCPUs (AMD EPYC, Intel Xeon).", "single points in VASP (r²SCAN, r²SCAN+rVV10, PBEsol, RPBE), 2 runs (192 to 193 atoms): 256 to 563 s each on 32 vCPUs (AMD EPYC).", "single points of a free atom or molecule in VASP, in several spin states (r²SCAN, r²SCAN+rVV10, PBEsol, RPBE) (1 atoms): 65 s on 16 vCPUs (AMD EPYC).", "r²SCAN single point in VASP, with Bader's charges by critic2 (192 atoms): 284 s on 32 vCPUs (AMD EPYC)."]}